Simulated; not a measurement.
{"material": "amorphous Si₅₀Sc₂₇La₂₃ oxide", "family": "silicate, aluminate and oxynitride glasses", "design": {"Al": 0, "Mg": 0, "Sr": 0, "La": 23, "Y": 0, "Sc": 27, "Ta": 0, "Ti": 0, "nitrogen": 0}, "nominal_atomic_percent": {"Si": 18.18, "Sc": 9.82, "La": 8.36, "O": 63.64}, "method": "One small cell of this glass, which a learned potential quenched from the melt. r²SCAN in the DFT code relaxed the atoms without spin, in a cell whose volume the potential had set, and HSE06 was run on the result. A gap lies between a cell's highest filled and lowest empty levels at Γ, so tail and defect states count. The formation energy is from the elements' crystals and O₂ and N₂ molecules, with no correction. The quench is many orders of magnitude faster than any real melt's, and the glass has no hydrogen or pores, so a deposited film may be denser or lighter. This composition may crystallise or unmix when it is really melted.", "check_against_measurements": "None of these values has been checked against measurements.", "atoms_in_the_cell": {"La": 6, "O": 49, "Sc": 8, "Si": 14}, "shows_crystalline_order": false, "formation_energy_ev_per_atom": -3.334, "r2scan_gap_ev": 4.678, "hse06_gap_ev": 5.995, "relaxation": {"converged": true, "steps": 12, "energy_change_ev": -0.116, "largest_force_left_ev_per_angstrom": 0.051}, "structure_from_the_learned_potential": {"cubic_cell_side_angstrom": 10.215, "positions_angstrom": {"La": [[6.002, 6.447, 3.094], [0.054, 4.52, 1.506], [6.912, 2.058, 3.224], [7.672, 7.472, 7.094], [1.041, 8.226, 9.755], [7.456, 9.165, 0.905]], "O": [[3.787, 2.263, 9.737], [4.091, 5.271, 9.235], [2.297, 3.855, 3.504], [2.535, 0.793, 8.075], [9.96, 9.945, 0.292], [6.832, 9.496, 3.73], [8.894, 7.324, 9.368], [7.175, 9.392, 8.817], [1.242, 8.712, 3.867], [5.285, 8.257, 1.704], [6.24, 4.194, 7.88], [9.842, 3.949, 5.011], [7.712, 5.95, 5.091], [5.059, 6.571, 7.205], [7.469, 3.301, 5.343], [5.112, 0.434, 0.95], [3.032, 10.14, 5.593], [0.344, 6.381, 4.077], [6.455, 9.556, 6.39], [8.407, 4.764, 10.183], [0.833, 1.159, 5.918], [5.372, 1.649, 4.936], [10.035, 6.282, 6.993], [4.274, 5.3, 2.319], [1.536, 4.24, 7.089], [0.806, 5.203, 9.291], [1.201, 8.998, 7.238], [9.673, 2.455, 0.273], [7.809, 1.481, 7.624], [2.308, 4.053, 0.935], [8.661, 0.865, 4.598], [4.687, 4.98, 5.207], [9.285, 3.716, 7.738], [6.548, 6.395, 9.213], [2.891, 9.043, 0.653], [4.344, 2.704, 2.039], [3.8, 2.965, 7.294], [8.104, 4.275, 3.026], [4.839, 7.656, 4.871], [5.268, 0.891, 8.083], [0.796, 1.242, 2.319], [7.623, 6.819, 1.391], [8.994, 8.618, 5.539], [0.547, 7.063, 1.591], [2.586, 6.52, 5.811], [8.35, 0.923, 1.852], [3.737, 9.993, 3.05], [6.407, 2.577, 0.32], [9.089, 8.622, 3.013]], "Sc": [[1.523, 4.79, 5.073], [8.014, 3.013, 9.234], [5.027, 9.817, 4.861], [5.449, 3.322, 6.093], [2.586, 4.113, 9.063], [0.743, 7.684, 5.785], [1.925, 0.374, 3.752], [9.222, 2.181, 6.13]], "Si": [[4.149, 9.392, 1.569], [5.433, 5.494, 8.42], [6.725, 0.244, 7.712], [7.926, 6.285, 10.13], [8.383, 9.501, 4.288], [3.315, 4.032, 2.23], [8.335, 4.533, 4.633], [0.25, 7.675, 3.047], [3.883, 1.658, 8.199], [4.223, 6.446, 5.766], [1.871, 0.182, 6.712], [4.944, 2.035, 0.665], [9.849, 1.088, 1.182], [0.199, 4.898, 7.788]]}}, "structure_relaxed_by_dft": {"cubic_cell_side_angstrom": 10.215, "positions_angstrom": {"La": [[6.026, 6.451, 3.097], [0.065, 4.525, 1.478], [6.951, 2.072, 3.231], [7.655, 7.483, 7.085], [1.069, 8.225, 9.737], [7.512, 9.149, 0.864]], "O": [[3.791, 2.263, 9.732], [4.022, 5.308, 9.207], [2.277, 3.925, 3.462], [2.634, 0.661, 8.101], [9.991, 9.95, 0.237], [6.853, 9.473, 3.757], [8.851, 7.326, 9.367], [7.232, 9.423, 8.789], [1.282, 8.661, 3.841], [5.322, 8.204, 1.614], [6.197, 4.196, 7.92], [9.818, 3.969, 5.049], [7.701, 5.97, 5.099], [5.061, 6.579, 7.206], [7.418, 3.335, 5.321], [5.136, 0.403, 0.893], [2.874, 0.083, 5.492], [0.323, 6.369, 4.071], [6.456, 9.569, 6.398], [8.372, 4.761, 10.2], [0.67, 1.239, 6.341], [5.37, 1.638, 4.94], [10.047, 6.323, 7.01], [4.385, 5.189, 2.297], [1.513, 4.275, 7.098], [0.801, 5.222, 9.3], [1.265, 8.962, 7.222], [9.657, 2.461, 0.264], [7.766, 1.54, 7.62], [2.327, 4.056, 0.908], [8.685, 0.868, 4.601], [4.691, 4.969, 5.224], [9.227, 3.792, 7.76], [6.497, 6.399, 9.256], [2.868, 9.067, 0.714], [4.279, 2.616, 2.046], [3.763, 2.946, 7.309], [8.119, 4.289, 3.039], [4.818, 7.656, 4.881], [5.298, 0.918, 8.085], [0.822, 1.216, 2.268], [7.66, 6.809, 1.416], [9.031, 8.627, 5.549], [0.534, 7.061, 1.57], [2.581, 6.496, 5.796], [8.375, 0.891, 1.836], [3.871, 9.937, 3.037], [6.388, 2.585, 0.361], [9.122, 8.628, 3.018]], "Sc": [[1.5, 4.787, 5.065], [7.941, 3.057, 9.229], [5.06, 9.829, 4.873], [5.438, 3.312, 6.112], [2.582, 4.093, 9.037], [0.761, 7.678, 5.787], [2.033, 0.266, 3.565], [9.168, 2.203, 6.175]], "Si": [[4.209, 9.35, 1.529], [5.395, 5.509, 8.437], [6.739, 0.266, 7.706], [7.888, 6.282, 10.138], [8.415, 9.5, 4.292], [3.329, 4.007, 2.204], [8.324, 4.559, 4.643], [0.258, 7.651, 3.035], [3.896, 1.64, 8.211], [4.221, 6.438, 5.769], [1.828, 0.211, 6.75], [4.93, 2.01, 0.671], [9.86, 1.082, 1.15], [0.185, 4.928, 7.801]]}}, "run_times": ["a learned potential's quench at 7 K/ps in LAMMPS, 4 melts to a run, 4 runs (399 to 401 atoms): 2,380 to 3,888 s each on 4 vCPUs (AMD EPYC).", "a learned potential's quench of 6 small cells in LAMMPS (80 atoms): 164 s on 4 vCPUs (AMD EPYC).", "r²SCAN relaxation, 6 runs (77 to 80 atoms): 42 to 120 s each on 16 vCPUs (Intel Xeon).", "r²SCAN single point, 6 runs (77 to 80 atoms): 8 to 13 s each on 16 vCPUs (Intel Xeon).", "HSE06 single point, 6 runs (77 to 80 atoms): 25 to 38 s each on 16 vCPUs (Intel Xeon)."]}